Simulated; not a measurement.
{"formula": "Rb2PoSe4", "space_group": "C2/m", "property": "band gap", "method": {"name": "HSE06, without phonons or spin–orbit coupling, but for the values that name the coupling", "program": "dft", "known_error": "In our tests on 150 semiconductors to which it gave 1 to 4 eV, HSE06 missed the measured gap by 0.3 eV on average, and was up to about 1 eV too narrow in ionic ones."}, "notes": ["HSE06's band edges were sought on its k-mesh, at points where the ground state's bands lie at or near their edges, and where its own levels pointed to a narrower gap. So a place that symmetry doesn't fix is usually taken from those bands, and is only rough.", "The change that spin–orbit coupling makes to the gap is from HSE06 made self-consistent with it.", "In our tests on 16 gaps under 4 eV, HSE06 with the coupling was 0.2 eV narrower than measured on average, and it can be 1 eV narrower in an ionic crystal.", "Coordinates of k are in the reciprocal axes of the conventional cell.", "The remaining notes are on the crystal's structure and ground state.", "Nearly all the compounds of Po from which the hull is built are copies of like elements' compounds, so a missing competing phase is likelier than usual."], "values": {"band_gap_eV": 1.63, "gap_type": "indirect", "valence_top_at": "Γ", "conduction_bottom_at": "zone-boundary point k = (1, 0, −0.5)", "least_direct_gap_eV": 1.88, "least_direct_gap_at": "near k = (0.75, 0.38, −0.36)", "band_gap_with_spin_orbit_eV": 1.56, "least_direct_gap_with_spin_orbit_eV": 1.82}, "structure": {"cell": {"a": 11.004, "b": 8.615, "c": 5.332, "beta": 115.89}, "sites": [["Rb", "4i", 0.3257, 0, 0.6759], ["Po", "2a", 0, 0, 0], ["Se", "8j", 0.0859, 0.2413, 0.7344]], "relaxed_in": "r²SCAN+rVV10", "starting_structure": "a guess, made by putting other elements into another crystal's structure, with its cell estimated from like compounds, by learned potentials and a fit to DFT's volumes"}, "ground_state": {"method": "r²SCAN+rVV10", "program": "dft", "energy_above_hull_meV_per_atom": 0, "band_gap_eV": 1.09, "band_gap_with_spin_orbit_eV": 1.05, "magnetic_order": "none"}, "run_times": {"this_property": ["HSE06 single point with band energies, 2 runs (7 atoms): 33 s (18 k-points, bands at 2 k-points) and 42 s (75 k-points, bands at 7 k-points) on 16 vCPUs (Intel Xeon).", "HSE06+SOC single point with band energies (7 atoms, 18 k-points, bands at 2 k-points): 1.9 min on 16 vCPUs (Intel Xeon).", "Together these used 50 vCPU-minutes."]}}